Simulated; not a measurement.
{"material": "amorphous Si₆₅Y₂₅La₁₀ oxynitride with 36% N", "family": "silicate, aluminate and oxynitride glasses", "design": {"Al": 0, "Mg": 0, "Sr": 0, "La": 10, "Y": 25, "Sc": 0, "Ta": 0, "Ti": 0, "nitrogen": 36}, "nominal_atomic_percent": {"Si": 25.52, "Y": 9.82, "La": 3.93, "O": 38.87, "N": 21.86}, "method": "One small cell of this glass, which a learned potential quenched from the melt. r²SCAN in the DFT code relaxed the atoms without spin, in a cell whose volume the potential had set, and HSE06 was run on the result. A gap lies between a cell's highest filled and lowest empty levels at Γ, so tail and defect states count. The formation energy is from the elements' crystals and O₂ and N₂ molecules, with no correction. The quench is many orders of magnitude faster than any real melt's, and the glass has no hydrogen or pores, so a deposited film may be denser or lighter. This composition may crystallise, unmix or lose nitrogen when it is really melted.", "check_against_measurements": "None of these values has been checked against measurements.", "atoms_in_the_cell": {"La": 3, "N": 17, "O": 31, "Si": 20, "Y": 8}, "shows_crystalline_order": false, "formation_energy_ev_per_atom": -2.521, "r2scan_gap_ev": 3.546, "hse06_gap_ev": 4.477, "relaxation": {"converged": true, "steps": 6, "energy_change_ev": -0.113, "largest_force_left_ev_per_angstrom": 0.053}, "structure_from_the_learned_potential": {"cubic_cell_side_angstrom": 10.148, "positions_angstrom": {"La": [[6.699, 6.19, 1.71], [2.602, 2.521, 2.367], [7.264, 7.638, 5.662]], "N": [[1.635, 7.399, 7.555], [5.368, 9.767, 5.066], [2.956, 5.075, 6.706], [8.59, 1.316, 7.435], [6.145, 2.234, 3.841], [9.749, 7.535, 9.545], [9.679, 2.803, 9.754], [3.823, 9.613, 7.449], [9.887, 8.726, 1.728], [8.268, 10.054, 9.621], [3.753, 6.432, 9.179], [8.487, 2.376, 4.904], [0.991, 5.123, 8.814], [8.983, 8.566, 7.219], [5.095, 3.919, 1.865], [0.765, 0.94, 5.441], [7.199, 2.609, 0.159]], "O": [[1.261, 9.662, 8.093], [2.092, 2.543, 8.567], [2.201, 7.963, 0.936], [8.514, 5.711, 6.091], [1.766, 0.501, 0.872], [1.578, 3.889, 0.834], [5.278, 1.696, 6.925], [3.596, 1.689, 4.39], [4.689, 4.211, 4.812], [8.705, 2.998, 2.44], [4.414, 9.101, 0.015], [1.842, 9.513, 3.171], [0.173, 3.298, 6.431], [7.86, 7.526, 3.432], [7.371, 8.209, 0.939], [6.572, 9.536, 7.427], [1.48, 3.642, 3.994], [7.775, 3.69, 7.972], [4.746, 0.103, 2.631], [5.541, 5.377, 7.046], [4.648, 6.849, 5.069], [0.009, 6.35, 3.033], [5.035, 4.02, 9.252], [7.732, 0.52, 2.623], [6.956, 4.769, 3.743], [8.746, 5.017, 0.74], [4.663, 1.726, 0.302], [9.91, 8.67, 4.454], [2.259, 8.829, 5.421], [4.49, 7.195, 1.778], [6.614, 6.139, 9.271]], "Si": [[8.141, 9.855, 7.942], [9.423, 7.822, 3.144], [8.616, 3.384, 0.851], [5.014, 0.927, 4.033], [5.219, 5.551, 8.716], [5.513, 3.122, 0.389], [1.101, 3.513, 9.417], [2.414, 8.851, 7.085], [1.349, 9.285, 1.59], [8.312, 2.368, 8.797], [1.034, 9.663, 4.676], [7.837, 1.887, 3.426], [5.658, 3.838, 3.45], [0.237, 8.274, 8.13], [2.318, 5.914, 8.042], [5.21, 0.072, 6.71], [9.61, 1.844, 6.065], [4.331, 5.479, 5.864], [8.806, 8.671, 0.305], [3.804, 7.649, 0.342]], "Y": [[6.303, 0.083, 0.926], [8.753, 5.642, 8.279], [2.294, 2.899, 5.929], [0.691, 6.056, 0.875], [9.596, 4.487, 4.499], [3.107, 0.69, 9.222], [6.647, 3.189, 6.183], [3.953, 8.414, 3.725]]}}, "structure_relaxed_by_dft": {"cubic_cell_side_angstrom": 10.148, "positions_angstrom": {"La": [[6.706, 6.174, 1.695], [2.542, 2.464, 2.387], [7.292, 7.624, 5.693]], "N": [[1.634, 7.408, 7.551], [5.347, 9.78, 5.062], [2.95, 5.072, 6.69], [8.569, 1.315, 7.422], [6.143, 2.233, 3.837], [9.742, 7.535, 9.541], [9.678, 2.828, 9.736], [3.808, 9.652, 7.447], [9.88, 8.705, 1.727], [8.271, 10.052, 9.609], [3.757, 6.445, 9.166], [8.481, 2.362, 4.896], [0.994, 5.122, 8.808], [8.983, 8.568, 7.212], [5.146, 3.951, 1.859], [0.736, 0.919, 5.443], [7.206, 2.615, 0.152]], "O": [[1.249, 9.674, 8.076], [2.096, 2.549, 8.582], [2.204, 7.952, 0.923], [8.556, 5.73, 6.1], [1.735, 0.476, 0.857], [1.558, 3.906, 0.842], [5.316, 1.681, 6.934], [3.586, 1.701, 4.393], [4.696, 4.208, 4.819], [8.715, 2.978, 2.44], [4.418, 9.113, 10.141], [1.839, 9.508, 3.163], [0.16, 3.282, 6.43], [7.854, 7.521, 3.442], [7.372, 8.205, 0.944], [6.566, 9.517, 7.42], [1.486, 3.632, 3.991], [7.769, 3.694, 7.967], [4.717, 0.115, 2.63], [5.546, 5.421, 7.044], [4.656, 6.841, 5.048], [0.002, 6.339, 3.047], [5.048, 4.032, 9.25], [7.731, 0.51, 2.622], [6.965, 4.785, 3.774], [8.754, 5.013, 0.781], [4.677, 1.737, 0.306], [9.911, 8.644, 4.462], [2.259, 8.838, 5.426], [4.5, 7.206, 1.769], [6.621, 6.155, 9.28]], "Si": [[8.134, 9.857, 7.932], [9.414, 7.807, 3.153], [8.627, 3.371, 0.852], [5.0, 0.939, 4.028], [5.232, 5.564, 8.721], [5.519, 3.133, 0.384], [1.109, 3.523, 9.419], [2.409, 8.876, 7.09], [1.339, 9.262, 1.587], [8.312, 2.368, 8.791], [1.025, 9.648, 4.677], [7.831, 1.873, 3.421], [5.681, 3.84, 3.452], [0.238, 8.281, 8.134], [2.31, 5.919, 8.027], [5.216, 0.063, 6.711], [9.594, 1.835, 6.061], [4.334, 5.48, 5.86], [8.796, 8.675, 0.305], [3.821, 7.665, 0.337]], "Y": [[6.316, 0.087, 0.937], [8.78, 5.617, 8.277], [2.293, 2.881, 5.934], [0.688, 6.067, 0.877], [9.584, 4.464, 4.502], [3.117, 0.707, 9.246], [6.642, 3.183, 6.182], [3.955, 8.434, 3.748]]}}, "run_times": ["a learned potential's quench at 7 K/ps in LAMMPS, 4 melts to a run, 4 runs (397 to 400 atoms): 3,405 to 3,436 s each on 4 vCPUs (AMD EPYC).", "a learned potential's quench of 6 small cells in LAMMPS (79 atoms): 162 s on 4 vCPUs (AMD EPYC).", "r²SCAN relaxation, 6 runs (79 atoms): 19 to 57 s each on 16 vCPUs (AMD EPYC).", "r²SCAN single point, 6 runs (79 atoms): 6 to 9 s each on 16 vCPUs (AMD EPYC).", "HSE06 single point, 6 runs (79 atoms): 12 to 19 s each on 16 vCPUs (AMD EPYC, Intel Xeon)."]}